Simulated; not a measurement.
{"series": "Adsorption of compounds of Mo on 4H-SiC(0001), with one H on each top Si atom", "what_changes": "the ligands", "about": "These values are gathered from the members' own records, and the series may have further members that aren't given here. A pair of members is compared in the methods that have both. The methods disagree on it if two put it in opposite orders, each by more than any stated margin, and it's otherwise too close to tell if one is within that margin. Signs are counted likewise. A percentage is null where the mean size is within the margin. Agreement between methods doesn't show that they're right.", "quantities": [{"quantity": "adsorption energy, in eV", "methods_and_checks": ["Plane-wave PAW DFT, with one adsorbate in a periodic slab's cell. A learned potential proposed the poses, r²SCAN+rVV10 relaxed the best, and the other functionals took its lowest structure, which they relaxed again on metals and left as it was elsewhere, so another form may be lower in them. Each value is for the lowest structure found in which the adsorbate stays whole, counted from the clean slab and the free adsorbate, and is negative for binding. A member that reacted in every start, or in effect in its lowest structure, is missing. Reactions weren't searched for and no barrier was calculated, so a member with no remark on a lower product may be only metastable too. Members can also differ in their cell, as each one's coverage shows, and unlike surfaces in their slab's thickness and in how fully they're ended."], "members": [{"member": "MoO2Cl2", "note": "1.0 per nm²; no bond to the surface; its class is unchecked against measurements", "r²SCAN+rVV10": -0.3, "rev-vdW-DF2": -0.28, "RPBE-D3": -0.36, "HSE06-D3": -0.5, "ωB97M-V": -0.36}, {"member": "MoCl5", "note": "1.0 per nm²; no bond to the surface; its class is unchecked against measurements; its own record has a doubt", "r²SCAN+rVV10": -0.37, "rev-vdW-DF2": -0.35, "RPBE-D3": -0.42, "HSE06-D3": -0.57}, {"member": "MoF6", "note": "1.0 per nm²; no bond to the surface; its class is unchecked against measurements; its own record has a doubt", "r²SCAN+rVV10": -0.24, "rev-vdW-DF2": -0.2, "RPBE-D3": -0.26, "HSE06-D3": -0.31}, {"member": "Mo(CO)6", "note": "1.0 per nm²; no bond to the surface; its class is unchecked against measurements", "r²SCAN+rVV10": -0.29, "rev-vdW-DF2": -0.27, "RPBE-D3": -0.34, "HSE06-D3": -0.43, "ωB97M-V": -0.37}], "agreement": {"margin": 0.05, "all methods": {"on_each_member's_sign": {"agree": 4, "disagree": 0}, "on_each_pair's_order": {"agree": 4, "disagree": 0, "too_close_to_tell": 2}}, "rev-vdW-DF2 against r²SCAN+rVV10": {"on_each_member's_sign": {"agree": 4, "disagree": 0}, "on_each_pair's_order": {"agree": 4, "disagree": 0, "too_close_to_tell": 2}, "mean_difference": 0.025, "mean_absolute_difference_as_percent_of_the_mean_size": 8.3, "mean_absolute_difference_in_changes_between_members_as_percent_of_their_mean_size": 15.0}, "RPBE-D3 against r²SCAN+rVV10": {"on_each_member's_sign": {"agree": 4, "disagree": 0}, "on_each_pair's_order": {"agree": 4, "disagree": 0, "too_close_to_tell": 2}, "mean_difference": -0.045, "mean_absolute_difference_as_percent_of_the_mean_size": 15.0, "mean_absolute_difference_in_changes_between_members_as_percent_of_their_mean_size": 30.0}, "HSE06-D3 against r²SCAN+rVV10": {"on_each_member's_sign": {"agree": 4, "disagree": 0}, "on_each_pair's_order": {"agree": 4, "disagree": 0, "too_close_to_tell": 2}, "mean_difference": -0.152, "mean_absolute_difference_as_percent_of_the_mean_size": 50.8, "mean_absolute_difference_in_changes_between_members_as_percent_of_their_mean_size": 112.5}, "ωB97M-V against r²SCAN+rVV10": {"on_each_member's_sign": {"agree": 2, "disagree": 0}, "on_each_pair's_order": {"agree": 0, "disagree": 0, "too_close_to_tell": 1}, "mean_difference": -0.07, "mean_absolute_difference_as_percent_of_the_mean_size": 23.7, "mean_absolute_difference_in_changes_between_members_as_percent_of_their_mean_size": null}}}]}